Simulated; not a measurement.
{"material": "Fm-3m TaN(100) on C2/m HgCdO₂(010)", "family": "metals on semiconductors and insulators", "design": {"substrate": "HgCdO2", "film": "TaN Fm-3m", "fit": 1}, "method": "One abrupt interface between two stoichiometric slabs in vacuum, at 0 K, with the film strained to the substrate. Indices are on the axes of each space group's standard setting. Each crystal was relaxed beforehand in r²SCAN+rVV10 in VASP. The learned potential PET-MAD ranked its faces and endings, and with D3 chose the arrangement, and but for magnetic metals and some other magnets set the film's thinning and inner displacements and each slab's far face, which DFT holds as they are. r²SCAN+rVV10 in our DFT code (PAW, 480 eV, dipole correction) relaxed up to 6 Å on each side of the interface, and the same atoms of each slab alone, for up to three pairs of endings. The values are those of the pair with the highest work of separation less the cost of its two cuts, which is the potential's less what the bare slabs gain in DFT. Band edges are those of the unstrained bulk crystals in HSE06, plus any spin–orbit shift from r²SCAN in VASP, lined up by the atoms' potentials in each slab's middle, and followed to the interface along any field there.", "check_against_measurements": {"summary": "The barriers were compared with published measurements on 249 pairs, whatever face was measured and with a pair's two barriers related by its measured gap, and were 0.45 eV off for electrons and 0.53 for holes (root mean square), with the largest misses on wide gaps. Their differences between two substrates under one metal beat predicting none, though for electrons only narrowly without the gaps of over 5 eV, but those between two metals on one substrate didn't: they were 0.44 eV off against 0.38, though 70% of those measured at 0.2 eV or more had the right sign. The works were compared with those of 62 pairs, mostly from liquid drops on ceramics or glass and then raised by 28% (the median by which the solid metals' calculated surface energies exceed their liquids' measured surface tensions), and were 0.76 J/m² too high on average, most of all on nitrides, SiC and diamond, and their differences were worse than predicting none (1.04 against 0.54 J/m²). The dipole is unchecked. Where two metals' barriers were calculated to differ by 0.65 eV or more, the measured difference was typically a third of that, so a ranking of metals is the calculation's, and may not hold in real contacts. The 25 electron barriers that were calculated at 0.6 eV or less, with 1.5 eV or more for holes, were 0.5 eV too low on average. About a fifth of the library was added after this comparison: most of its magnets, ordered alloys and semimetals, every crystal of over 24 atoms, and those with Pr, Nd or a noble gas. Eleven electron barriers with those metals, seven of them Cr's, were then 0.77 eV off, or 0.43 without Cr on BN, which was 2.2 eV too low. Three more were stopped unfinished.", "properties": {"electron barrier": {"bar": "missed, with an error in a change of substrate of 0.63 eV, against a bar of 0.40 and 1.31 for predicting no change", "least_change_taken_as_resolved": "0.65 eV"}, "hole barrier": {"bar": "missed, with an error in a change of substrate of 0.80 eV, against a bar of 0.40 and 1.71 for predicting no change", "least_change_taken_as_resolved": "0.8 eV"}}, "failed": {"a barrier's change between two metals on one substrate": "an error of 0.44 eV, against a bar of 0.40 and 0.38 for predicting no change", "work of separation": "an error in a change of 1.04 J/m², against a bar of 0.45 and 0.54 for predicting no change"}}, "known_limit": "Against measurements of liquid metals on crystals with a gap, this method's works of separation did worse than predicting no change. They are those of ideal, clean faces, and can be many times the measured ones, above all on diamond, SiC and nitrides. Our DFT code often warns that a k-mesh, which is shifted off Γ, lacks the crystal's symmetry. For 107 bulk crystals with that warning, the HSE06 gaps were within 0.1 eV of VASP's. Its effect on the slabs is untested.", "warnings": ["Nothing tests how far the two crystals would react in time, or whether this interface could be grown. Other faces, endings or oxygen contents can give very different values."], "caution": "Some of these results are doubtful; see the notes after them.", "substrate": {"formula": "HgCdO2", "space_group": "C2/m", "lattice_lengths_A": [6.019, 3.463, 6.466], "face": "(010)", "cells_in_the_ending": 1, "outer_planes_before_relaxing": "HgCdO₂, HgCdO₂ at 1.7 Å", "on_the_relaxed_bare_face": "each element's outermost atom lies at a depth of 0.0 Å for Hg, 0.0 Å for O and 0.2 Å for Cd", "hse06_gap_eV": 1.85, "r2scan_rvv10_gap_without_spin_orbit_coupling_eV": 0.79, "spin_orbit_coupling_included": true, "bare_ionisation_energy_eV": 6.02, "bare_electron_affinity_eV": 4.17}, "film": {"formula": "TaN", "space_group": "Fm-3m", "lattice_lengths_A": [4.389, 4.389, 4.389], "face": "(100)", "cells_in_the_ending": 1, "outer_planes_before_relaxing": "TaN, TaN at 2.2 Å", "on_the_relaxed_bare_face": "each element's outermost atom lies at a depth of 0.0 Å for N and 0.4 Å for Ta", "note": "The lattice lengths are the unstrained crystal's, and the bare levels the strained film's.", "bare_work_function_eV": 2.97}, "fit": "8 cells of TaN(100) on 2 of HgCdO₂(010), with [01-1] along [100], in 75.4 Å² and 200 atoms; the film is strained by +1.1% and −3.2% in the plane and +0.8% along its normal", "values": {"electron_barrier_eV": -0.07, "hole_barrier_eV": 1.92, "work_of_separation_J_per_m2": 3.27, "shortest_distance_across_A": 1.74, "interface_dipole_eV": -1.13}, "standard_errors": {"electron_barrier_eV": 0.2, "hole_barrier_eV": 0.2, "interface_dipole_eV": 0.2}, "definitions": {"electron_barrier_eV": "The substrate's conduction edge less the Fermi level.", "hole_barrier_eV": "The Fermi level less the substrate's valence edge.", "work_of_separation_J_per_m2": "The energy to part the interface into two relaxed slabs, with the film still strained.", "shortest_distance_across_A": "The shortest distance between an atom of the substrate and one of the film.", "interface_dipole_eV": "How far joining raises the film's levels against the substrate's, from where a common vacuum level puts them.", "standard_errors": "Rough allowances for tied endings, a field in a slab, charge in r²SCAN's bands or a semimetal's gap on the k-mesh. They aren't statistical, and leave out the method's own error."}, "search": ["the learned potential PET-MAD, with D3's dispersion, relaxed 32 placings, and has a work of separation of 2.87 J/m² for this one", "HgCdO₂ ends, before relaxing and in one cell of its face, in HgCdO₂, HgCdO₂ at 1.7 Å", "TaN ends, before relaxing and in one cell of its face, in TaN, TaN at 2.2 Å"], "other_endings": [], "bonding": "shortest distance across 1.74 Å (Ta–O, the film's atom first); contacts within 1.17 times their covalent radii and 0.7 Å of both atoms' shortest: Ta–O 5.3 per nm² at 1.74–1.76 Å, Ta–Cd 2.7 per nm² at 2.87–2.93 Å, Ta–Hg 2.7 per nm² at 2.91–3.05 Å", "structure": {"cell_A": [[6.019, 0.0, 0.0], [-2.788, 12.522, 0.0], [0.0, 0.0, 48.0]], "symbols": "Hg Cd O O Hg Cd O O Hg Cd O O Hg Cd O O Hg Cd O O Hg Cd O O Hg Cd O O Hg Cd O O Hg Cd O O Hg Cd O O Hg Cd O O Hg Cd O O Hg Cd O O Hg Cd O O Hg Cd O O Hg Cd O O Hg Cd O O Hg Cd O O Hg Cd O O Hg Cd O O Hg Cd O O Hg Cd O O Hg Cd O O Hg Cd O O Hg Cd O O Hg Cd O O Ta N Ta N Ta N Ta N Ta N Ta N Ta N Ta N Ta N Ta N Ta N Ta N Ta N Ta N Ta N Ta N Ta N Ta N Ta N Ta N Ta N Ta N Ta N Ta N Ta N Ta N Ta N Ta N Ta N Ta N Ta N Ta N Ta N Ta N Ta N Ta N Ta N Ta N Ta N Ta N Ta N Ta N Ta N Ta N Ta N Ta N Ta N Ta N", "substrate_atoms": 104, "positions_from_the_learned_potential_A": [[3.23, 12.49, 6.56], [3.82, 3.11, 6.75], [2.03, 4.29, 6.57], [-0.41, 1.91, 6.6], [0.22, 12.51, 8.3], [0.81, 3.11, 8.17], [4.9, 4.3, 8.31], [2.74, 1.93, 8.32], [3.23, 12.52, 9.99], [3.82, 3.13, 10.01], [1.82, 4.29, 9.97], [-0.2, 1.96, 9.98], [3.01, 0.0, 11.7], [0.81, 3.13, 11.7], [4.82, 4.28, 11.7], [2.81, 1.98, 11.7], [0.0, 0.0, 13.43], [3.82, 3.13, 13.43], [1.81, 4.28, 13.43], [-0.2, 1.98, 13.43], [3.01, 0.0, 15.17], [0.81, 3.13, 15.17], [4.82, 4.28, 15.17], [2.81, 1.98, 15.17], [0.0, 0.0, 16.9], [3.82, 3.13, 16.9], [1.81, 4.28, 16.9], [-0.2, 1.98, 16.9], [3.01, 0.0, 18.63], [0.81, 3.13, 18.63], [4.82, 4.28, 18.63], [2.81, 1.98, 18.63], [0.0, 0.0, 20.36], [3.82, 3.13, 20.36], [1.81, 4.28, 20.36], [-0.2, 1.98, 20.36], [3.01, 0.0, 22.09], [0.81, 3.13, 22.09], [4.82, 4.28, 22.09], [2.81, 1.98, 22.09], [3.23, 12.52, 23.84], [3.75, 3.14, 23.77], [1.75, 4.29, 23.9], [-0.28, 1.95, 23.82], [0.22, 12.52, 25.48], [0.66, 3.12, 25.46], [4.71, 4.25, 25.53], [2.65, 2.0, 25.5], [5.86, 0.03, 27.25], [3.48, 3.19, 27.2], [0.09, 3.06, 27.7], [2.79, 0.12, 27.9], [1.62, 6.23, 6.56], [-0.58, 9.37, 6.75], [3.64, 10.55, 6.57], [1.2, 8.17, 6.6], [4.63, 6.25, 8.3], [2.42, 9.37, 8.17], [0.5, 10.56, 8.31], [-1.67, 8.2, 8.32], [1.62, 6.26, 9.99], [-0.59, 9.39, 10.01], [3.44, 10.55, 9.97], [1.41, 8.22, 9.98], [4.62, 6.26, 11.7], [2.42, 9.39, 11.7], [0.42, 10.54, 11.7], [-1.59, 8.24, 11.7], [1.62, 6.26, 13.43], [-0.59, 9.39, 13.43], [3.43, 10.54, 13.43], [1.42, 8.24, 13.43], [4.62, 6.26, 15.17], [2.42, 9.39, 15.17], [0.42, 10.54, 15.17], [-1.59, 8.24, 15.17], [1.62, 6.26, 16.9], [-0.59, 9.39, 16.9], [3.43, 10.54, 16.9], [1.42, 8.24, 16.9], [4.62, 6.26, 18.63], [2.42, 9.39, 18.63], [0.42, 10.54, 18.63], [-1.59, 8.24, 18.63], [1.62, 6.26, 20.36], [-0.59, 9.39, 20.36], [3.43, 10.54, 20.36], [1.42, 8.24, 20.36], [-1.39, 6.26, 22.09], [2.42, 9.39, 22.09], [0.42, 10.54, 22.09], [-1.59, 8.24, 22.09], [1.61, 6.26, 23.9], [-0.53, 9.39, 23.78], [3.5, 10.56, 23.83], [1.48, 8.23, 23.89], [-1.32, 6.27, 25.47], [2.54, 9.4, 25.44], [0.55, 10.52, 25.55], [-1.45, 8.28, 25.56], [2.49, 6.13, 27.36], [-0.37, 9.35, 27.24], [2.86, 9.47, 27.69], [-0.18, 6.4, 27.79], [-1.58, 7.87, 41.07], [2.91, 6.31, 41.44], [2.92, 6.38, 39.14], [-1.57, 7.95, 38.88], [-1.58, 7.9, 36.65], [2.9, 6.33, 36.88], [2.98, 6.4, 34.66], [-1.52, 8.04, 34.4], [-1.49, 8.01, 32.19], [2.98, 6.46, 32.42], [2.83, 6.31, 30.2], [-1.66, 7.86, 30.04], [1.43, 7.87, 41.07], [-0.1, 6.31, 41.44], [-0.09, 6.38, 39.14], [1.44, 7.95, 38.88], [1.43, 7.9, 36.65], [-0.11, 6.33, 36.88], [-0.15, 6.38, 34.64], [1.4, 7.88, 34.39], [1.36, 7.89, 32.18], [-0.14, 6.31, 32.38], [-0.1, 6.39, 29.54], [1.45, 7.95, 30.0], [-1.52, 11.0, 41.07], [2.96, 9.44, 41.44], [2.97, 9.51, 39.14], [-1.51, 11.08, 38.88], [-1.53, 11.03, 36.65], [2.95, 9.46, 36.88], [2.89, 9.46, 34.64], [-1.57, 10.99, 34.39], [-1.59, 10.99, 32.2], [2.91, 9.43, 32.36], [2.97, 9.49, 29.46], [-1.54, 11.05, 30.0], [1.49, 11.0, 41.07], [-0.05, 9.44, 41.44], [-0.03, 9.51, 39.14], [1.5, 11.08, 38.88], [1.48, 11.03, 36.65], [-0.05, 9.46, 36.88], [0.05, 9.57, 34.67], [1.57, 11.18, 34.4], [1.57, 11.12, 32.2], [0.04, 9.59, 32.45], [-0.11, 9.45, 30.16], [1.46, 10.97, 30.02], [1.32, 1.61, 41.07], [5.81, 0.05, 41.44], [5.82, 0.12, 39.14], [1.33, 1.69, 38.88], [1.32, 1.64, 36.65], [5.8, 0.07, 36.88], [5.91, 0.18, 34.67], [1.39, 1.78, 34.42], [1.42, 1.71, 32.21], [5.88, 0.21, 32.43], [2.97, 12.52, 30.22], [1.31, 1.65, 30.08], [4.33, 1.61, 41.07], [2.8, 0.05, 41.44], [2.81, 0.12, 39.14], [4.34, 1.69, 38.88], [4.32, 1.64, 36.65], [2.79, 0.07, 36.88], [2.73, 0.08, 34.63], [4.3, 1.62, 34.39], [4.27, 1.65, 32.19], [2.76, 0.03, 32.34], [2.82, 0.1, 29.65], [4.39, 1.63, 30.01], [1.38, 4.74, 41.07], [-0.16, 3.18, 41.44], [-0.15, 3.25, 39.14], [1.39, 4.82, 38.88], [1.37, 4.77, 36.65], [-0.17, 3.2, 36.88], [-0.19, 3.22, 34.64], [1.38, 4.83, 34.39], [1.44, 4.85, 32.16], [-0.15, 3.23, 32.36], [-0.11, 3.18, 29.45], [1.29, 4.73, 29.99], [4.38, 4.74, 41.07], [2.85, 3.18, 41.44], [2.86, 3.25, 39.14], [4.4, 4.82, 38.88], [4.38, 4.77, 36.65], [2.84, 3.2, 36.88], [2.93, 3.3, 34.68], [4.42, 4.82, 34.38], [4.32, 4.77, 32.15], [2.85, 3.26, 32.44], [2.94, 3.22, 30.15], [4.5, 4.82, 30.03]], "relaxed_positions_A": [[3.23, 12.49, 6.56], [3.82, 3.11, 6.75], [2.03, 4.29, 6.57], [-0.41, 1.91, 6.6], [0.22, 12.51, 8.3], [0.81, 3.11, 8.17], [4.9, 4.3, 8.31], [2.74, 1.93, 8.32], [3.23, 12.52, 9.99], [3.82, 3.13, 10.01], [1.82, 4.29, 9.97], [-0.2, 1.96, 9.98], [3.01, 0.0, 11.7], [0.81, 3.13, 11.7], [4.82, 4.28, 11.7], [2.81, 1.98, 11.7], [0.0, 0.0, 13.43], [3.82, 3.13, 13.43], [1.81, 4.28, 13.43], [-0.2, 1.98, 13.43], [3.01, 0.0, 15.17], [0.81, 3.13, 15.17], [4.82, 4.28, 15.17], [2.81, 1.98, 15.17], [0.0, 0.0, 16.9], [3.82, 3.13, 16.9], [1.81, 4.28, 16.9], [-0.2, 1.98, 16.9], [3.01, 0.0, 18.63], [0.81, 3.13, 18.63], [4.82, 4.28, 18.63], [2.81, 1.98, 18.63], [0.0, 0.0, 20.36], [3.82, 3.13, 20.36], [1.81, 4.28, 20.36], [-0.2, 1.98, 20.36], [3.01, 0.0, 22.09], [0.81, 3.13, 22.09], [4.82, 4.28, 22.09], [2.81, 1.98, 22.09], [3.23, 12.51, 23.84], [3.77, 3.14, 23.78], [1.75, 4.28, 23.89], [-0.26, 1.96, 23.81], [0.23, 12.51, 25.46], [0.68, 3.1, 25.47], [4.74, 4.24, 25.52], [2.67, 1.99, 25.49], [5.86, 0.0, 27.2], [3.48, 3.19, 27.21], [0.1, 3.02, 27.7], [2.77, 0.06, 27.92], [1.62, 6.23, 6.56], [-0.58, 9.37, 6.75], [3.64, 10.55, 6.57], [1.2, 8.17, 6.6], [4.63, 6.25, 8.3], [2.42, 9.37, 8.17], [0.5, 10.56, 8.31], [-1.67, 8.2, 8.32], [1.62, 6.26, 9.99], [-0.59, 9.39, 10.01], [3.44, 10.55, 9.97], [1.41, 8.22, 9.98], [4.62, 6.26, 11.7], [2.42, 9.39, 11.7], [0.42, 10.54, 11.7], [-1.59, 8.24, 11.7], [1.62, 6.26, 13.43], [-0.59, 9.39, 13.43], [3.43, 10.54, 13.43], [1.42, 8.24, 13.43], [4.62, 6.26, 15.17], [2.42, 9.39, 15.17], [0.42, 10.54, 15.17], [-1.59, 8.24, 15.17], [1.62, 6.26, 16.9], [-0.59, 9.39, 16.9], [3.43, 10.54, 16.9], [1.42, 8.24, 16.9], [4.62, 6.26, 18.63], [2.42, 9.39, 18.63], [0.42, 10.54, 18.63], [-1.59, 8.24, 18.63], [1.62, 6.26, 20.36], [-0.59, 9.39, 20.36], [3.43, 10.54, 20.36], [1.42, 8.24, 20.36], [-1.39, 6.26, 22.09], [2.42, 9.39, 22.09], [0.42, 10.54, 22.09], [-1.59, 8.24, 22.09], [1.62, 6.25, 23.89], [-0.53, 9.39, 23.79], [3.49, 10.55, 23.83], [1.48, 8.23, 23.87], [-1.31, 6.27, 25.48], [2.54, 9.38, 25.46], [0.55, 10.51, 25.52], [-1.47, 8.29, 25.55], [2.44, 6.1, 27.3], [-0.37, 9.35, 27.25], [2.8, 9.48, 27.73], [-0.18, 6.35, 27.8], [-1.58, 7.9, 41.04], [2.91, 6.34, 41.41], [2.92, 6.41, 39.11], [-1.57, 7.98, 38.85], [-1.58, 7.93, 36.63], [2.9, 6.36, 36.85], [2.99, 6.39, 34.64], [-1.55, 8.06, 34.41], [-1.45, 8.01, 32.19], [2.98, 6.42, 32.39], [2.78, 6.32, 30.19], [-1.7, 7.85, 30.05], [1.43, 7.9, 41.04], [-0.1, 6.34, 41.41], [-0.09, 6.41, 39.11], [1.44, 7.98, 38.85], [1.43, 7.93, 36.63], [-0.11, 6.36, 36.85], [-0.18, 6.38, 34.61], [1.42, 7.82, 34.37], [1.34, 7.84, 32.14], [-0.2, 6.29, 32.32], [-0.12, 6.36, 29.55], [1.43, 7.98, 30.0], [-1.52, 11.03, 41.04], [2.96, 9.47, 41.41], [2.98, 9.54, 39.11], [-1.51, 11.12, 38.85], [-1.53, 11.06, 36.63], [2.96, 9.49, 36.85], [2.83, 9.48, 34.56], [-1.54, 10.93, 34.44], [-1.61, 11.01, 32.23], [2.92, 9.39, 32.28], [2.94, 9.49, 29.48], [-1.53, 11.02, 30.04], [1.49, 11.03, 41.04], [-0.05, 9.47, 41.41], [-0.03, 9.54, 39.11], [1.5, 11.12, 38.85], [1.48, 11.06, 36.63], [-0.05, 9.49, 36.85], [0.12, 9.54, 34.63], [1.54, 11.25, 34.44], [1.65, 11.1, 32.23], [0.05, 9.59, 32.46], [-0.15, 9.41, 30.12], [1.44, 10.97, 30.09], [1.32, 1.64, 41.04], [5.81, 0.08, 41.41], [5.82, 0.15, 39.11], [1.33, 1.72, 38.85], [1.32, 1.67, 36.63], [5.8, 0.1, 36.85], [5.97, 0.17, 34.64], [1.37, 1.84, 34.42], [1.42, 1.71, 32.21], [5.84, 0.27, 32.4], [3.0, 12.51, 30.25], [1.3, 1.67, 30.11], [4.33, 1.64, 41.04], [2.8, 0.08, 41.41], [2.81, 0.15, 39.11], [4.34, 1.72, 38.85], [4.33, 1.67, 36.63], [2.79, 0.1, 36.85], [2.68, 0.11, 34.54], [4.31, 1.63, 34.42], [4.24, 1.77, 32.19], [2.8, 0.05, 32.26], [2.79, 0.06, 29.66], [4.38, 1.59, 30.03], [1.38, 4.77, 41.04], [-0.16, 3.21, 41.41], [-0.14, 3.28, 39.11], [1.39, 4.85, 38.85], [1.37, 4.8, 36.63], [-0.16, 3.23, 36.85], [-0.2, 3.26, 34.6], [1.37, 4.85, 34.4], [1.38, 4.91, 32.1], [-0.15, 3.24, 32.32], [-0.17, 3.17, 29.44], [1.24, 4.66, 29.99], [4.38, 4.77, 41.04], [2.85, 3.21, 41.41], [2.86, 3.28, 39.11], [4.4, 4.85, 38.85], [4.38, 4.8, 36.63], [2.84, 3.23, 36.85], [2.92, 3.34, 34.67], [4.41, 4.83, 34.32], [4.28, 4.7, 32.08], [2.74, 3.31, 32.46], [2.95, 3.17, 30.1], [4.46, 4.81, 29.98]], "largest_force_eV_per_A": 0.072}, "notes_on_the_results": {"warnings": ["The Fermi level has reached r²SCAN's own conduction band, whose carriers hold it back, so the barriers are less sure. The edges are read just behind the relaxed atoms.", "A negative barrier's size isn't reliable, since the edges were corrected after the charge had settled, and the k-mesh misses the band's extremum. It means that there is little or no barrier, and that the other is about the gap.", "The joined cell has rearranged, moving an atom of O in HgCdO₂ by 3.7 Å, and another search could end elsewhere.", "The crystals have begun to react or mix, and the values include that. These atoms have lost at least half of their shortest bonds to their own crystal, and are bonded to the other: 2 Hg of HgCdO₂ (from O to Ta) and 2 O of HgCdO₂ (from Hg to Ta)."]}, "run_times": ["structure search with the learned potential PET-MAD and D3 (200 atoms): 286 s on 16 vCPUs (Intel Xeon).", "r²SCAN+rVV10 potentials and edges of a bulk crystal in our DFT code (4 atoms): 4 s on 16 vCPUs (AMD EPYC).", "HSE06 band edges of a bulk crystal in our DFT code (4 atoms): 6 s on 16 vCPUs (AMD EPYC).", "r²SCAN+rVV10 relaxation of a slab in our DFT code, 3 runs (96 to 200 atoms): 93 to 2,189 s each on 16 vCPUs (AMD EPYC, Intel Xeon).", "r²SCAN+rVV10 single point of a slab in our DFT code (200 atoms): 276 s on 60 vCPUs (AMD EPYC).", "r²SCAN+rVV10 single point of a slab in our DFT code, 2 runs (96 to 104 atoms): 214 to 326 s each on 16 vCPUs (AMD EPYC, Intel Xeon)."]}